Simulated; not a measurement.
{"property": "segregation of a dopant, solute or vacancy to a planar fault", "host": "ZnTe", "host_structure": "zinc-blende", "fault": "coherent twin boundary on (1 1 1)", "guest": "Cu on a site of Zn, at a charge of −1", "series": ["Guests on sites of Zn at the coherent twin boundary on (1 1 1) in zinc-blende ZnTe"], "definition": "A segregation energy is that of the cell with the guest at a site, less that with it at the reference, 8.4 Å from the fault's middle. A negative one means that the fault binds the guest. The twin is a rotated one, which keeps the crystal's polarity. The cell has a uniform background of opposite charge, and no free carriers. The record is for this charge alone, which needn't be the stable one. The fault is polar: in r²SCAN an electron's potential energy steps by −0.009 eV across it, as the height rises towards the cation face. So a negative guest lies 0.009 eV higher anywhere below the fault, until free carriers screen the step. Its energies are shifted to count from the crystal on the other side, with the repeated cell's own field taken out. Every method takes r²SCAN's step, so they agree more than they otherwise would.", "method": "r²SCAN, with plane waves and PAW, in a fixed periodic cell of 240 sites, in which the faults lie 18 Å apart and the guest 15.0 Å from its images. The learned potential PET-MAD, which knows no charge, relaxed 20 starts, with the guest or its neighbours pushed off each site. r²SCAN relaxed every atom, from each ideal site, shaken and without symmetry. The plane waves faded out smoothly about a cutoff of 450 eV, with Gaussian smearing of 0.01 eV, and energies are taken to zero width. The k-mesh was 2×2×1, shifted off Γ. The DFT code's search for lower electronic states ran on each final structure, and included magnetic ones. HSE06 and PBEsol repeated the main sites as single points on r²SCAN's structures, at 360 and 360 eV. The structures were scaled by 0.992 for PBEsol, which brings the pure host to that functional's own volume. There is no spin–orbit coupling, and no vibration or temperature. Neighbours are listed out to 3.23 Å, or to 1.22 times the nearest one's distance if that is more.", "known_errors": "No segregation energy has been checked against a measurement. Wider or longer cells moved ten guests' energies by 0.003 eV (3%) on average, and at most by 0.019. A search with about three times the starts, and harder shakes, changed one of 32 cases drawn at random by over 0.01 eV: an interstitial H, by 0.08. None of those guests had a lone pair.", "segregation_energy_on_the_site_nearest_the_fault's_middle_eV": {"r2SCAN": 0.019, "HSE06": 0.015, "PBEsol": 0.021}, "agreement": "The methods agree on the sign. They span 0.006, or 33% of their mean size.", "lowest_site_near_the_fault": {"height_ang": -4.86, "segregation_energy_eV": {"r2SCAN": 0.009, "HSE06": 0.008, "PBEsol": 0.009}}, "sites": [{"height_ang": -1.33, "segregation_energy_eV": {"r2SCAN": 0.019, "HSE06": 0.015, "PBEsol": 0.021}, "r2SCAN": {"without_the_guest": {"stacking": "hexagonal", "neighbours_ang": "3 Te at 2.649, 1 Te at 2.657", "bader_charge_e": 0.61}, "neighbours_ang": "3 Te at 2.579, 1 Te at 2.588", "move_off_the_site_ang": 0.0, "bader_charge_e": 0.22, "gap_on_a_mesh_that_misses_the_band_edges_eV": 1.97}}, {"height_ang": 2.22, "segregation_energy_eV": {"r2SCAN": 0.015, "HSE06": 0.012, "PBEsol": 0.013}, "r2SCAN": {"without_the_guest": {"stacking": "cubic", "neighbours_ang": "4 Te at 2.648", "bader_charge_e": 0.61}, "neighbours_ang": "1 Te at 2.571, 3 Te at 2.579", "move_off_the_site_ang": 0.0, "bader_charge_e": 0.22, "gap_on_a_mesh_that_misses_the_band_edges_eV": 1.98}}, {"height_ang": -4.86, "segregation_energy_eV": {"r2SCAN": 0.009, "HSE06": 0.008, "PBEsol": 0.009}, "r2SCAN": {"without_the_guest": {"stacking": "cubic", "neighbours_ang": "4 Te at 2.648", "bader_charge_e": 0.61}, "neighbours_ang": "4 Te at 2.576", "move_off_the_site_ang": 0.0, "bader_charge_e": 0.22, "gap_on_a_mesh_that_misses_the_band_edges_eV": 1.98}}, {"height_ang": 5.74, "segregation_energy_eV": {"r2SCAN": 0.0}, "r2SCAN": {"without_the_guest": {"stacking": "cubic", "neighbours_ang": "4 Te at 2.648", "bader_charge_e": 0.61}, "neighbours_ang": "4 Te at 2.576", "move_off_the_site_ang": 0.0, "bader_charge_e": 0.22, "gap_on_a_mesh_that_misses_the_band_edges_eV": 1.99}}, {"height_ang": -8.39, "role": "the reference", "stands_at_eV": 0.009, "r2SCAN": {"without_the_guest": {"stacking": "cubic", "neighbours_ang": "4 Te at 2.648", "bader_charge_e": 0.61}, "neighbours_ang": "4 Te at 2.576", "move_off_the_site_ang": 0.0, "bader_charge_e": 0.22, "gap_on_a_mesh_that_misses_the_band_edges_eV": 1.99}}], "clean_fault_r2SCAN": {"energy_mJ_per_m2": 10.8, "expansion_along_the_normal_ang": 0.017, "volume_for_each_site_ang3": 28.6}, "perfect_crystal_r2SCAN": {"space_group": "F-43m (216)", "unstrained_cell_to_which_the_indices_refer": {"a_ang": 6.114, "b_ang": 6.114, "c_ang": 6.114, "alpha": 90.0, "beta": 90.0, "gamma": 90.0}, "bulk_modulus_at_fixed_shape_and_sites_GPa": 50, "unstrained_gap_eV": 1.8}, "structures_r2SCAN": {"about": "The atoms are those nearest the guest, in Å from it, with z along the fault's normal.", "cell_ang": [[12.97, -7.488, 0.0], [0.0, 14.977, 0.0], [0.0, 0.0, 35.335]], "at_a_height_of_-1.33_ang": ["Cu 0.000 0.000 0.000", "Te 2.103 1.214 -0.866", "Te -0.001 -2.429 -0.866", "Te -2.104 1.214 -0.866", "Te 0.000 0.000 2.588", "Zn 4.282 0.032 -0.031", "Zn 2.113 -3.724 -0.031", "Zn 2.169 3.692 -0.031", "Zn -2.113 -3.726 -0.030", "Zn -2.168 1.251 -3.475", "Zn -2.170 3.693 -0.031", "Zn 2.168 1.252 -3.476", "Zn 0.000 -2.504 -3.476", "Zn -4.283 0.033 -0.031", "Zn 2.116 1.221 3.522", "Zn -2.116 1.221 3.521", "Zn 0.000 -2.444 3.522"], "at_the_reference": ["Cu 0.000 0.000 0.000", "Te 2.103 1.214 -0.857", "Te -0.001 -2.429 -0.857", "Te -2.104 1.214 -0.857", "Te -0.001 0.000 2.577", "Zn 2.115 -1.221 3.507", "Zn -2.116 -1.221 3.506", "Zn -0.001 2.442 3.507", "Zn 2.168 1.251 -3.468", "Zn -0.001 -2.504 -3.468", "Zn -2.169 1.251 -3.467", "Zn 2.170 3.692 -0.026", "Zn 4.283 0.033 -0.027", "Zn 2.113 -3.726 -0.027", "Zn -2.113 -3.726 -0.026", "Zn -4.284 0.033 -0.027", "Zn -2.171 3.693 -0.027"]}, "run_times": ["r²SCAN relaxation of the perfect crystal, in the DFT code (2 atoms): 9 s on 8 vCPUs (AMD EPYC).", "r²SCAN relaxation of a fault, with single points of it and of the perfect crystal, in the DFT code, 2 runs (20 to 40 atoms): 104 to 826 s each on 16 vCPUs (Intel Xeon).", "a search of a guest's sites and forms on the learned potential PET-MAD (240 atoms): 140 s on 16 vCPUs (AMD EPYC).", "r²SCAN runs of the wide cell without a guest, in the DFT code, 2 runs (240 atoms): 64 to 395 s each on 16 vCPUs (AMD EPYC).", "r²SCAN relaxation and single point of a guest at one site, in the DFT code, 3 runs (240 atoms): 38 to 40 s each on one H100.", "r²SCAN relaxation and single point of a guest at one site, in the DFT code, 2 runs (240 atoms): 650 to 736 s each on 32 vCPUs (AMD EPYC).", "HSE06 single points on r²SCAN's structures, in the DFT code (240 atoms): 230 s on one H100.", "PBEsol search for the perfect crystal's volume, in the DFT code (2 atoms): 5 s on 8 vCPUs (AMD EPYC).", "PBEsol single points on r²SCAN's structures, in the DFT code, 4 runs (240 atoms): 16 s each on one H100."]}